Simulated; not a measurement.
{"series": "H at the Σ3 (112)[1-10] symmetric tilt boundary of bcc metals", "what_changes": "the host", "about": "These values are gathered from the members' own records, and the series may have further members that aren't given here. A pair of members is compared in the methods that have both. The methods disagree on it if two put it in opposite orders, each by more than any stated margin, and it's otherwise too close to tell if one is within that margin. Signs are counted likewise. A percentage is null where the mean size is within the margin. Agreement between methods doesn't show that they're right.", "quantities": [{"quantity": "segregation energy, in eV: the guest's lowest form at the boundary less its lowest in the bulk, so negative where it's bound", "methods_and_checks": ["r²SCAN relaxations, from a learned potential's search, with the other methods as single points on those structures, scaled to their own lattices. They're at 0 K, with one guest in a small periodic cell. In our tests on 14 cases in metals, twice the area moved the lowest segregation energy by 0.04 eV on average (6% of the mean size, and at most 0.20 eV), and the change in the work of separation by 0.05 eV on average (5% of the mean size, and at most 0.39 eV). Harder searches on other potentials found a form over 0.05 eV lower, in the bulk or at the boundary, in none of 40 random cases, and on the faces in 1 of 40. This sort missed its lab check, of segregation energies in metals. Differences between guests' enthalpies in one metal were off by 0.43 eV, or 139% of their measured size. The median of three of our higher-energy boundaries stood for a polycrystal. Ours is the lowest site's energy at 0 K, while a measurement is made hot, and averages over many sites."], "members": [{"member": "Mo", "r²SCAN": -0.56, "PBEsol": -0.59, "RPBE": -0.52}, {"member": "W", "r²SCAN": -0.65, "PBEsol": -0.67, "RPBE": -0.61}], "agreement": {"margin": 0.05, "all methods": {"on_each_member's_sign": {"agree": 2, "disagree": 0}, "on_each_pair's_order": {"agree": 1, "disagree": 0}}, "PBEsol against r²SCAN": {"on_each_member's_sign": {"agree": 2, "disagree": 0}, "on_each_pair's_order": {"agree": 1, "disagree": 0}, "mean_difference": -0.025, "mean_absolute_difference_as_percent_of_the_mean_size": 4.1, "mean_absolute_difference_in_changes_between_members_as_percent_of_their_mean_size": 11.1}, "RPBE against r²SCAN": {"on_each_member's_sign": {"agree": 2, "disagree": 0}, "on_each_pair's_order": {"agree": 1, "disagree": 0}, "mean_difference": 0.04, "mean_absolute_difference_as_percent_of_the_mean_size": 6.6, "mean_absolute_difference_in_changes_between_members_as_percent_of_their_mean_size": 0.0}}}, {"quantity": "change in the ideal work of separation, in eV for each guest, when the boundary is parted into two free faces, with the guest in its lowest form on or just under either face", "methods_and_checks": ["r²SCAN relaxations, from a learned potential's search, with the other methods as single points on those structures, scaled to their own lattices. They're at 0 K, with one guest in a small periodic cell. In our tests on 14 cases in metals, twice the area moved the lowest segregation energy by 0.04 eV on average (6% of the mean size, and at most 0.20 eV), and the change in the work of separation by 0.05 eV on average (5% of the mean size, and at most 0.39 eV). Harder searches on other potentials found a form over 0.05 eV lower, in the bulk or at the boundary, in none of 40 random cases, and on the faces in 1 of 40. This sort passed its lab check, of the sign of a guest's effect on cohesion in metals. Most of those measurements are loose, and the size of the change is unchecked."], "members": [{"member": "Mo", "r²SCAN": -0.9, "PBEsol": -0.76, "RPBE": -0.87}, {"member": "W", "r²SCAN": -1.36, "PBEsol": -1.19, "RPBE": -1.31}], "agreement": {"margin": 0.05, "all methods": {"on_each_member's_sign": {"agree": 2, "disagree": 0}, "on_each_pair's_order": {"agree": 1, "disagree": 0}}, "PBEsol against r²SCAN": {"on_each_member's_sign": {"agree": 2, "disagree": 0}, "on_each_pair's_order": {"agree": 1, "disagree": 0}, "mean_difference": 0.155, "mean_absolute_difference_as_percent_of_the_mean_size": 13.7, "mean_absolute_difference_in_changes_between_members_as_percent_of_their_mean_size": 6.5}, "RPBE against r²SCAN": {"on_each_member's_sign": {"agree": 2, "disagree": 0}, "on_each_pair's_order": {"agree": 1, "disagree": 0}, "mean_difference": 0.04, "mean_absolute_difference_as_percent_of_the_mean_size": 3.5, "mean_absolute_difference_in_changes_between_members_as_percent_of_their_mean_size": 4.3}}}]}